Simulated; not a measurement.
{"formula": "KCuPdS5", "space_group": "P2_1/m", "property": "Bader charges", "method": {"name": "r²SCAN, with Bader's analysis of the density", "program": "our DFT code", "known_error": "In our tests on over 100 crystals, our DFT code's and VASP's mean charges of an element differed by 0.01 e in the median, and by about 0.3 e at most, in perchlorates, where our DFT code's match a calculation with all the electrons."}, "notes": ["Sites are numbered by element in the order of the structure's list, and are given only where an element's atoms differ by 0.05 e or more.", "A Bader charge is not an oxidation state: in a salt it's usually smaller, and in an alloy it also counts how the atoms share the space.", "Our own script averages the atoms' charges, and gives any maximum of the density on a bond between two like atoms of a non-metal or metalloid to those atoms.", "The remaining notes are on the crystal's structure and ground state.", "r²SCAN puts Cu's and Ag's filled d levels too high, so such a compound's gap is typically 0.6 to 1.1 eV too narrow, and can close."], "structure": {"cell": {"a": 6.048, "b": 6.785, "c": 8.518, "beta": 102.07}, "sites": [["K", "2e", 0.2261, 0.25, 0.4486], ["Cu", "2e", 0.4097, 0.25, 0.8894], ["Pd", "2a", 0, 0, 0], ["S", "2e", 0.5629, 0.25, 0.1601], ["S", "2e", 0.7709, 0.25, 0.6098], ["S", "2e", 0.7768, 0.25, 0.8504], ["S", "4f", 0.2063, 0.5158, 0.7935]], "relaxed_in": "r²SCAN", "starting_structure": "a guess, made by putting other elements into another crystal's structure, and relaxing or resizing it with learned potentials"}, "values": {"mean_charges_e": {"K": 0.85, "Cu": 0.54, "Pd": 0.3, "S": -0.34}, "charges_of_unlike_sites_e": {"S1": -0.14, "S2": -0.54, "S3": -0.29, "S4": -0.36}, "mean_basin_volumes_Å3": {"K": 21.6, "Cu": 12.9, "Pd": 19.6, "S": 23.4}}, "ground_state": {"method": "r²SCAN", "program": "our DFT code", "energy_above_hull_meV_per_atom": 0, "magnetic_order": "none"}, "run_times": {"this_property": ["Our DFT code, r²SCAN single point with Bader charges (16 atoms, 120 k-points): 16 s on 16 vCPUs (Intel Xeon)."]}}